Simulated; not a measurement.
{"series": "Wet etching of Si(OH)₃–CH₃ by HF₂⁻", "what_changes": "the number of explicit waters", "about": "These values are gathered from the members' own records, and the series may have further members that aren't given here. A pair of members is compared in the methods that have both. The methods disagree on it if two put it in opposite orders, each by more than any stated margin, and it's otherwise too close to tell if one is within that margin. Signs are counted likewise. A percentage is null where the mean size is within the margin. Agreement between methods doesn't show that they're right.", "quantities": [{"quantity": "the free-energy barrier at 25 °C, in kJ/mol, as the largest rise from the separate reactants, their complex or an intermediate", "methods_and_checks": ["Each cluster is a free molecule, whose name gives the bond that breaks after a dash, or as atoms 1 and 2 of its SMILES, and one step's rate isn't a film's etch rate. The functionals' values are def2-TZVPD single points by PySCF 2.15.1, in SMD water unless another continuum is named, on B3LYP-D4's structures, which a learned potential proposed, and with B3LYP-D4's vibrations. Any CCSD(T) is Psi4 1.11's DLPNO, with MP2's correction to the basis limit and ωB97M-V's solvation. The separate reactants are the cluster alone, and the etchant with its waters, each at 1 mol/L but for water, which is pure. Every method's barrier is along the path whose top is the lowest found by ωB97M-V, though it may start from a minimum beside that path, and every method's highest free energy is on that same path, which needn't be the lowest by the other methods. These calculations missed their check against measurements. ωB97M-V's barriers are 13 kJ/mol (17%) off on average for molecules in water, and order 49 of 53 clearly different pairs rightly, but its differences are about as far off as the measured ones are large. Against films' etch rates it's 27 kJ/mol (30%) off for Si, Ge and their compounds, and 44 (54%) too low for metals' oxides. It orders only 24 of 35 clear pairs of films rightly, and wrongly makes nitride faster than silica in dilute HF, and Ge slower than Si in H₂O₂.", {"for": ["no further water molecules", "1 further water molecule"], "about": "The continuum alone hydrates a small ion too weakly, so with few waters the separate reactants lie too high, by tens of kJ/mol where there are none, and the levels above them are too low. The barrier can still be much higher, with so little water to carry a proton or hydrate the group that leaves."}], "members": [{"member": "no further water molecules", "note": "Associative. Its record lists a doubt.", "ωB97M-V": 141.3, "PBE0-D3(BJ)": 146.7, "r²SCAN-D4": 135.0, "LC-ωPBE-D3(BJ)": 149.5, "CCSD(T)": 143.7, "ωB97M-V in C-PCM": 146.0}, {"member": "1 further water molecule", "note": "Associative. Its record lists a doubt.", "ωB97M-V": 147.5, "PBE0-D3(BJ)": 153.0, "r²SCAN-D4": 135.2, "LC-ωPBE-D3(BJ)": 159.1, "CCSD(T)": 152.3, "ωB97M-V in C-PCM": 155.1}, {"member": "2 further water molecules", "note": "Associative. Its record lists a doubt.", "ωB97M-V": 159.0, "PBE0-D3(BJ)": 162.9, "r²SCAN-D4": 144.6, "LC-ωPBE-D3(BJ)": 170.7, "CCSD(T)": 165.9, "ωB97M-V in C-PCM": 163.0}, {"member": "3 further water molecules", "note": "Associative.", "ωB97M-V": 158.6, "PBE0-D3(BJ)": 163.0, "r²SCAN-D4": 145.6, "LC-ωPBE-D3(BJ)": 168.3, "CCSD(T)": 168.1, "ωB97M-V in C-PCM": 162.3}, {"member": "4 further water molecules", "note": "Associative.", "ωB97M-V": 161.1, "PBE0-D3(BJ)": 160.8, "r²SCAN-D4": 142.8, "LC-ωPBE-D3(BJ)": 172.5, "CCSD(T)": 171.0, "ωB97M-V in C-PCM": 156.4}, {"member": "6 further water molecules", "note": "Associative.", "ωB97M-V": 149.1, "PBE0-D3(BJ)": 154.0, "r²SCAN-D4": 139.0, "LC-ωPBE-D3(BJ)": 156.6, "ωB97M-V in C-PCM": 153.2}], "agreement": {"margin": 4.0, "all methods": {"on_each_member's_sign": {"agree": 6, "disagree": 0}, "on_each_pair's_order": {"agree": 7, "disagree": 2, "too_close_to_tell": 6}}, "PBE0-D3(BJ) against ωB97M-V": {"on_each_member's_sign": {"agree": 6, "disagree": 0}, "on_each_pair's_order": {"agree": 11, "disagree": 0, "too_close_to_tell": 4}, "mean_difference": 3.97, "mean_absolute_difference_as_percent_of_the_mean_size": 2.7, "mean_absolute_difference_in_changes_between_members_as_percent_of_their_mean_size": 23.8}, "r²SCAN-D4 against ωB97M-V": {"on_each_member's_sign": {"agree": 6, "disagree": 0}, "on_each_pair's_order": {"agree": 8, "disagree": 0, "too_close_to_tell": 7}, "mean_difference": -12.4, "mean_absolute_difference_as_percent_of_the_mean_size": 8.1, "mean_absolute_difference_in_changes_between_members_as_percent_of_their_mean_size": 51.5}, "LC-ωPBE-D3(BJ) against ωB97M-V": {"on_each_member's_sign": {"agree": 6, "disagree": 0}, "on_each_pair's_order": {"agree": 11, "disagree": 0, "too_close_to_tell": 4}, "mean_difference": 10.0, "mean_absolute_difference_as_percent_of_the_mean_size": 6.6, "mean_absolute_difference_in_changes_between_members_as_percent_of_their_mean_size": 23.0}, "ωB97M-V in C-PCM against ωB97M-V": {"on_each_member's_sign": {"agree": 6, "disagree": 0}, "on_each_pair's_order": {"agree": 9, "disagree": 0, "too_close_to_tell": 6}, "mean_difference": 3.23, "mean_absolute_difference_as_percent_of_the_mean_size": 3.1, "mean_absolute_difference_in_changes_between_members_as_percent_of_their_mean_size": 45.2}, "CCSD(T) against ωB97M-V": {"on_each_member's_sign": {"agree": 5, "disagree": 0}, "on_each_pair's_order": {"agree": 7, "disagree": 0, "too_close_to_tell": 3}, "mean_difference": 6.7, "mean_absolute_difference_as_percent_of_the_mean_size": 4.4, "mean_absolute_difference_in_changes_between_members_as_percent_of_their_mean_size": 38.6}}}, {"quantity": "the path's highest free energy above the separate reactants at 25 °C, in kJ/mol", "methods_and_checks": ["Each cluster is a free molecule, whose name gives the bond that breaks after a dash, or as atoms 1 and 2 of its SMILES, and one step's rate isn't a film's etch rate. The functionals' values are def2-TZVPD single points by PySCF 2.15.1, in SMD water unless another continuum is named, on B3LYP-D4's structures, which a learned potential proposed, and with B3LYP-D4's vibrations. Any CCSD(T) is Psi4 1.11's DLPNO, with MP2's correction to the basis limit and ωB97M-V's solvation. The separate reactants are the cluster alone, and the etchant with its waters, each at 1 mol/L but for water, which is pure. Every method's barrier is along the path whose top is the lowest found by ωB97M-V, though it may start from a minimum beside that path, and every method's highest free energy is on that same path, which needn't be the lowest by the other methods. These calculations missed their check against measurements. ωB97M-V's barriers are 13 kJ/mol (17%) off on average for molecules in water, and order 49 of 53 clearly different pairs rightly, but its differences are about as far off as the measured ones are large. Against films' etch rates it's 27 kJ/mol (30%) off for Si, Ge and their compounds, and 44 (54%) too low for metals' oxides. It orders only 24 of 35 clear pairs of films rightly, and wrongly makes nitride faster than silica in dilute HF, and Ge slower than Si in H₂O₂.", {"for": ["no further water molecules", "1 further water molecule"], "about": "The continuum alone hydrates a small ion too weakly, so with few waters the separate reactants lie too high, by tens of kJ/mol where there are none, and the levels above them are too low. The barrier can still be much higher, with so little water to carry a proton or hydrate the group that leaves."}], "members": [{"member": "no further water molecules", "ωB97M-V": 135.9, "PBE0-D3(BJ)": 140.2, "r²SCAN-D4": 123.0, "LC-ωPBE-D3(BJ)": 149.2, "CCSD(T)": 138.5, "ωB97M-V in C-PCM": 141.4}, {"member": "1 further water molecule", "ωB97M-V": 147.5, "PBE0-D3(BJ)": 153.0, "r²SCAN-D4": 135.0, "LC-ωPBE-D3(BJ)": 159.1, "CCSD(T)": 152.3, "ωB97M-V in C-PCM": 155.1}, {"member": "2 further water molecules", "ωB97M-V": 159.0, "PBE0-D3(BJ)": 162.9, "r²SCAN-D4": 144.6, "LC-ωPBE-D3(BJ)": 170.7, "CCSD(T)": 165.9, "ωB97M-V in C-PCM": 163.0}, {"member": "3 further water molecules", "ωB97M-V": 158.6, "PBE0-D3(BJ)": 163.0, "r²SCAN-D4": 145.6, "LC-ωPBE-D3(BJ)": 168.3, "CCSD(T)": 168.1, "ωB97M-V in C-PCM": 162.3}, {"member": "4 further water molecules", "ωB97M-V": 161.1, "PBE0-D3(BJ)": 160.8, "r²SCAN-D4": 142.8, "LC-ωPBE-D3(BJ)": 172.5, "CCSD(T)": 171.0, "ωB97M-V in C-PCM": 156.4}, {"member": "6 further water molecules", "ωB97M-V": 149.1, "PBE0-D3(BJ)": 154.0, "r²SCAN-D4": 139.0, "LC-ωPBE-D3(BJ)": 156.6, "ωB97M-V in C-PCM": 153.2}], "agreement": {"margin": 4.0, "all methods": {"on_each_member's_sign": {"agree": 6, "disagree": 0}, "on_each_pair's_order": {"agree": 9, "disagree": 2, "too_close_to_tell": 4}}, "PBE0-D3(BJ) against ωB97M-V": {"on_each_member's_sign": {"agree": 6, "disagree": 0}, "on_each_pair's_order": {"agree": 11, "disagree": 0, "too_close_to_tell": 4}, "mean_difference": 3.78, "mean_absolute_difference_as_percent_of_the_mean_size": 2.6, "mean_absolute_difference_in_changes_between_members_as_percent_of_their_mean_size": 18.9}, "r²SCAN-D4 against ωB97M-V": {"on_each_member's_sign": {"agree": 6, "disagree": 0}, "on_each_pair's_order": {"agree": 10, "disagree": 0, "too_close_to_tell": 5}, "mean_difference": -13.5, "mean_absolute_difference_as_percent_of_the_mean_size": 8.9, "mean_absolute_difference_in_changes_between_members_as_percent_of_their_mean_size": 27.5}, "LC-ωPBE-D3(BJ) against ωB97M-V": {"on_each_member's_sign": {"agree": 6, "disagree": 0}, "on_each_pair's_order": {"agree": 11, "disagree": 0, "too_close_to_tell": 4}, "mean_difference": 10.9, "mean_absolute_difference_as_percent_of_the_mean_size": 7.2, "mean_absolute_difference_in_changes_between_members_as_percent_of_their_mean_size": 20.7}, "ωB97M-V in C-PCM against ωB97M-V": {"on_each_member's_sign": {"agree": 6, "disagree": 0}, "on_each_pair's_order": {"agree": 9, "disagree": 0, "too_close_to_tell": 6}, "mean_difference": 3.37, "mean_absolute_difference_as_percent_of_the_mean_size": 3.2, "mean_absolute_difference_in_changes_between_members_as_percent_of_their_mean_size": 39.4}, "CCSD(T) against ωB97M-V": {"on_each_member's_sign": {"agree": 5, "disagree": 0}, "on_each_pair's_order": {"agree": 7, "disagree": 0, "too_close_to_tell": 3}, "mean_difference": 6.74, "mean_absolute_difference_as_percent_of_the_mean_size": 4.4, "mean_absolute_difference_in_changes_between_members_as_percent_of_their_mean_size": 31.2}}}]}